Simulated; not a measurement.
{"material": "amorphous Ge₁₈Si₁₀Se₅₁.₁S₂₀.₉", "family": "chalcogenide glasses", "design": {"Ge": 18, "As": 0, "Sb": 0, "Si": 10, "Ga": 0, "chalcogens": {"Se": 71, "S": 29}}, "nominal_atomic_percent": {"Ge": 18, "Si": 10, "Se": 51.12, "S": 20.88}, "method": "One small cell of this glass, which a learned potential quenched from the melt. r²SCAN-D3 in the DFT code relaxed the atoms without spin, in a cell whose volume the potential had set, and HSE06 was run on the result. A gap lies between a cell's highest filled and lowest empty levels at Γ. The gap without tail states leaves about four orbitals per hundred atoms out of each band. The formation energy is from the elements' crystals, with no correction. The quench is many orders of magnitude faster than any real melt's, and the glass has no hydrogen or pores, so a deposited film may be denser or lighter. This composition may crystallise or unmix when it is really melted. In tests r²SCAN-D3 lowered the potential's resting cells by 20 to 75 meV/atom, so the potential's structures are approximate.", "check_against_measurements": "None of these values has been checked against measurements.", "atoms_in_the_cell": {"Ge": 14, "S": 17, "Se": 41, "Si": 8}, "shows_crystalline_order": false, "formation_energy_ev_per_atom": -0.25, "r2scan_gap_ev": 1.636, "r2scan_gap_without_tail_states_ev": 2.058, "hse06_gap_ev": 2.215, "hse06_gap_without_tail_states_ev": 2.72, "relaxation": {"converged": true, "steps": 27, "energy_change_ev": -1.656, "largest_force_left_ev_per_angstrom": 0.035}, "structure_from_the_learned_potential": {"cubic_cell_side_angstrom": 13.758, "positions_angstrom": {"Ge": [[5.925, 11.093, 13.358], [8.1, 12.538, 2.3], [3.008, 0.574, 8.878], [2.228, 4.166, 9.583], [9.41, 9.748, 8.286], [0.196, 4.84, 1.26], [0.254, 6.074, 7.525], [13.148, 5.407, 11.227], [0.27, 13.228, 8.267], [7.1, 8.818, 2.542], [9.946, 7.045, 10.799], [2.656, 9.874, 0.204], [3.314, 7.516, 7.048], [6.529, 8.853, 6.356]], "S": [[0.416, 3.49, 10.735], [5.173, 1.901, 6.312], [3.429, 5.85, 10.481], [1.799, 7.506, 2.611], [7.958, 13.497, 6.82], [7.908, 7.133, 11.776], [13.655, 11.07, 7.851], [1.674, 5.489, 2.866], [10.504, 11.009, 9.775], [0.42, 13.42, 13.567], [1.742, 0.584, 7.014], [5.483, 13.323, 13.361], [9.851, 12.82, 3.84], [1.242, 7.614, 6.247], [5.74, 10.42, 1.753], [10.429, 10.716, 6.531], [1.639, 4.318, 7.459]], "Se": [[8.266, 1.474, 8.18], [5.8, 6.864, 2.896], [12.173, 1.353, 2.62], [5.221, 12.376, 4.882], [4.635, 5.603, 6.524], [11.803, 6.987, 3.031], [8.554, 1.173, 1.166], [4.265, 9.394, 5.927], [10.82, 4.881, 11.174], [7.641, 5.501, 3.42], [8.028, 9.523, 4.614], [6.357, 0.138, 3.451], [6.839, 3.091, 7.245], [1.359, 13.425, 10.337], [5.958, 3.777, 0.804], [13.528, 7.116, 9.613], [3.274, 7.718, 0.996], [12.153, 5.168, 6.311], [11.863, 4.708, 2.421], [0.152, 6.442, 13.245], [8.07, 4.655, 1.29], [10.859, 12.195, 0.328], [11.795, 0.178, 8.058], [6.271, 2.81, 12.445], [7.93, 10.72, 12.158], [11.675, 1.982, 12.794], [10.992, 8.645, 12.189], [9.12, 8.552, 1.355], [4.087, 10.225, 12.119], [9.878, 7.429, 8.45], [13.13, 11.648, 3.119], [11.257, 7.085, 5.327], [8.739, 0.271, 11.504], [3.339, 7.803, 9.432], [4.877, 12.841, 8.617], [0.314, 10.001, 13.565], [3.92, 2.537, 9.812], [7.084, 10.129, 8.311], [6.772, 6.531, 6.921], [1.207, 2.804, 0.642], [2.747, 11.611, 1.839]], "Si": [[5.819, 13.645, 6.691], [8.792, 8.732, 12.872], [11.595, 11.644, 8.044], [13.224, 1.371, 0.619], [0.586, 11.804, 1.2], [7.188, 0.808, 13.074], [11.401, 12.953, 2.444], [10.078, 0.434, 13.328]]}}, "structure_relaxed_by_dft": {"cubic_cell_side_angstrom": 13.758, "positions_angstrom": {"Ge": [[5.803, 11.077, 13.499], [7.88, 12.865, 2.619], [3.299, 0.502, 9.035], [2.118, 4.212, 9.383], [9.647, 9.603, 8.161], [13.575, 5.142, 0.76], [0.204, 6.007, 7.146], [12.966, 5.331, 10.805], [0.715, 12.862, 8.386], [6.852, 8.8, 2.588], [9.701, 6.861, 10.761], [2.432, 9.893, 0.189], [3.233, 7.635, 7.014], [6.496, 8.928, 6.347]], "S": [[0.266, 3.42, 10.393], [6.291, 2.545, 7.09], [3.498, 5.855, 10.136], [1.804, 7.541, 2.452], [8.635, 13.722, 7.594], [7.642, 6.91, 11.666], [0.31, 10.673, 8.163], [1.329, 5.577, 2.39], [10.752, 10.831, 9.656], [0.826, 13.649, 0.516], [2.276, 0.04, 7.097], [5.393, 13.311, 13.554], [9.745, 13.029, 4.099], [1.208, 7.656, 6.013], [5.62, 10.534, 1.899], [10.989, 10.189, 6.454], [1.646, 4.307, 7.213]], "Se": [[9.477, 2.014, 7.893], [5.371, 7.068, 3.194], [11.886, 1.437, 2.563], [5.696, 12.96, 5.574], [4.52, 5.746, 6.434], [11.704, 7.068, 3.015], [8.522, 1.317, 1.136], [4.231, 9.613, 6.141], [10.663, 4.707, 11.023], [7.104, 5.53, 3.644], [7.906, 9.628, 4.549], [6.249, 0.608, 3.766], [8.278, 2.951, 6.149], [1.68, 13.348, 10.495], [5.684, 3.272, 1.274], [13.44, 7.029, 9.222], [3.14, 7.723, 0.662], [12.301, 4.812, 5.959], [11.303, 5.312, 1.487], [0.232, 6.501, 12.599], [7.57, 4.744, 1.532], [10.689, 12.127, 0.548], [12.295, 13.543, 7.805], [5.957, 2.836, 12.758], [7.768, 10.598, 12.297], [11.688, 1.549, 12.585], [10.636, 8.487, 12.196], [8.75, 8.164, 1.329], [3.961, 10.352, 12.192], [9.767, 7.234, 8.414], [12.896, 11.594, 3.275], [10.799, 6.333, 5.018], [8.531, 0.173, 11.578], [3.092, 7.87, 9.406], [5.491, 13.33, 9.191], [0.128, 10.22, 13.502], [3.934, 2.713, 9.536], [7.394, 10.3, 8.1], [6.57, 6.664, 7.134], [0.85, 3.034, 0.47], [2.527, 11.196, 2.157]], "Si": [[6.543, 0.413, 7.31], [8.455, 8.495, 12.865], [12.017, 11.274, 7.983], [13.081, 1.384, 0.647], [0.446, 11.755, 1.427], [7.033, 0.845, 13.169], [11.217, 12.999, 2.64], [9.963, 0.312, 13.358]]}}, "run_times": ["a learned potential's quench at 0.5 K/ps in LAMMPS, 4 melts to a run, 4 runs (399 to 401 atoms): 5,712 to 5,968 s each on 4 vCPUs (AMD EPYC).", "a learned potential's quench of 6 small cells in LAMMPS (80 atoms): 242 s on 4 vCPUs (AMD EPYC).", "r²SCAN-D3 relaxation, 6 runs (78 to 82 atoms): 94 to 304 s each on 16 vCPUs (AMD EPYC, Intel Xeon).", "r²SCAN-D3 single point, 6 runs (78 to 82 atoms): 9 to 32 s each on 16 vCPUs (AMD EPYC, Intel Xeon).", "HSE06 single point, 6 runs (78 to 82 atoms): 24 to 45 s each on 16 vCPUs (AMD EPYC)."]}